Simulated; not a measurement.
{"formula": "Gd2YTaO7", "space_group": "Cmcm", "property": "refractive index and optical absorption", "method": {"name": "r²SCAN by independent particles, moved to HSE06's gap, without excitons, local fields, phonons or spin–orbit coupling", "program": "dft", "known_error": "We have no test on magnets, and in our tests on 54 other crystals with direct gaps over 1.2 eV, it missed the refractive index measured below the gap by 3% on average."}, "notes": ["In a magnet one shift for all transitions is crude, and those within an ion's own shell, which colour many such crystals, are missing. r²SCAN misplaces the f levels of Gd, so the transitions from or to them are unreliable.", "Spin–orbit coupling, which is left out, narrows the band gap by an estimated 0.12 eV, and may move the onsets by as much.", "The onsets share the error of HSE06's gap. In our tests on 35 oxides of early transition metals to which it gave over 4 eV, HSE06's gap was always wider than the measured one, mostly an edge of absorption, by 1.0 eV on average.", "Coordinates of k are in the reciprocal axes of the conventional cell.", "The remaining notes are on the crystal's structure and ground state.", "In a wide-gap oxide of Ti, V, Nb, Ta, Mo or W, the gap in r²SCAN is typically 0 to 15% below the measured edge of absorption, by our tests.", "With spin–orbit coupling a gap in r²SCAN is usually too narrow, so it needn't be nearer the real one than the gap without.", "r²SCAN can choose the wrong magnetic order, or give one to a crystal that really has none."], "values": {"refractive_index_at_long_wavelengths": 2.03, "electronic_permittivity": 4.11, "refractive_index_at_589_nm": 2.06, "refractive_index_at_589_nm_by_polarisation": {"along a": 2.09, "along b": 2.08, "along c": 2.03}, "birefringence_at_long_wavelengths": 0.049, "birefringence_at_589_nm": 0.055, "abbe_number": 39, "onset_of_direct_absorption_at_1_per_μm_eV": 5.39, "onset_above_band_gap_eV": 0.34, "onset_of_direct_absorption_at_10_per_μm_eV": 5.9, "direct_absorption_at_589_nm_per_μm": 0, "efficiency_of_an_ideal_solar_cell_0.5_μm_thick_by_direct_absorption_percent": 0.0}, "structure": {"cell": {"a": 7.46, "b": 10.611, "c": 7.52}, "sites": [["Gd", "8g", 0.2331, 0.2674, 0.25], ["Y", "4a", 0, 0, 0], ["Ta", "4b", 0, 0.5, 0], ["O", "4c", 0, 0.1352, 0.25], ["O", "4c", 0, 0.4372, 0.25], ["O", "4c", 0, 0.8737, 0.25], ["O", "16h", 0.1957, 0.3767, 0.5315]], "relaxed_in": "r²SCAN", "starting_structure": "a guess, made by putting other elements into another crystal's structure, and relaxing or resizing it with learned potentials"}, "ground_state": {"method": "r²SCAN", "program": "dft", "energy_above_hull_meV_per_atom": 17, "magnetic_order": "antiferromagnetic"}, "notes_on_the_results": {"notes": ["Every transition is moved up by 1.19 eV, which makes the least direct gap 5.21 eV, as in HSE06. The band gap in HSE06 is 5.05 eV, and without phonons nothing is absorbed between the two.", "The transition across r²SCAN's least direct gap, at the zone-boundary point k = (0, 1, 0), is forbidden or nearly so: its Kane energy 2|p|²/m is under 0.01 eV. The first transition at that point whose mean Kane energy is 1 eV or more lies 1.52 eV higher.", "Some polarisation reaches 1 per μm at 5.33 eV, and at 5.57 eV all of them do, a spread of 0.24 eV. By axis, it is first reached at 5.48 eV along a, 5.57 eV along b and 5.33 eV along c.", "Up to 12 eV, the mean ε₂, smoothed by 0.1 eV, has a peak of 5.0 at 10.2 eV."]}, "run_times": {"this_property": ["HSE06 single point with band energies (22 atoms, 3×3×3 k-mesh, bands at 5 k-points, spin-polarised): 44 s on 16 vCPUs (Intel Xeon).", "r²SCAN single point with independent-particle optics (22 atoms, 128 k-points, 64-point k-mesh for the optics, 235 bands, k·p interpolation between the k-points, spin-polarised): 2.7 min on 16 vCPUs (Intel Xeon).", "r²SCAN single point with independent-particle optics (22 atoms, 128 k-points, 1 k-point for the optics, 106 empty bands, spin-polarised): 2.3 min on 16 vCPUs (Intel Xeon).", "Together these used 91 vCPU-minutes."]}}